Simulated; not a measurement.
{"material": "P6₃/mmc Ti₂AlC(0001) on Pnma MoO₃(100)", "family": "metals on semiconductors and insulators", "design": {"substrate": "MoO3", "film": "Ti2AlC", "fit": 1}, "method": "One abrupt interface between two stoichiometric slabs in vacuum, at 0 K, with the film strained to the substrate. Indices are on the axes of each space group's standard setting. Each crystal was relaxed beforehand in r²SCAN+rVV10 in VASP. The learned potential PET-MAD ranked its faces and endings, and with D3 chose the arrangement, and but for magnetic metals and some other magnets set the film's thinning and inner displacements and each slab's far face, which DFT holds as they are. r²SCAN+rVV10 in our DFT code (PAW, 480 eV, dipole correction) relaxed up to 6 Å on each side of the interface, and the same atoms of each slab alone, for up to three pairs of endings. The values are those of the pair with the highest work of separation less the cost of its two cuts, which is the potential's less what the bare slabs gain in DFT. Band edges are those of the unstrained bulk crystals in HSE06, plus any spin–orbit shift from r²SCAN in VASP, lined up by the atoms' potentials in each slab's middle, and followed to the interface along any field there.", "check_against_measurements": {"summary": "The barriers were compared with published measurements on 249 pairs, whatever face was measured and with a pair's two barriers related by its measured gap, and were 0.45 eV off for electrons and 0.53 for holes (root mean square), with the largest misses on wide gaps. Their differences between two substrates under one metal beat predicting none, though for electrons only narrowly without the gaps of over 5 eV, but those between two metals on one substrate didn't: they were 0.44 eV off against 0.38, though 70% of those measured at 0.2 eV or more had the right sign. The works were compared with those of 62 pairs, mostly from liquid drops on ceramics or glass and then raised by 28% (the median by which the solid metals' calculated surface energies exceed their liquids' measured surface tensions), and were 0.76 J/m² too high on average, most of all on nitrides, SiC and diamond, and their differences were worse than predicting none (1.04 against 0.54 J/m²). The dipole is unchecked. Where two metals' barriers were calculated to differ by 0.65 eV or more, the measured difference was typically a third of that, so a ranking of metals is the calculation's, and may not hold in real contacts. The 25 electron barriers that were calculated at 0.6 eV or less, with 1.5 eV or more for holes, were 0.5 eV too low on average. About a fifth of the library was added after this comparison: most of its magnets, ordered alloys and semimetals, every crystal of over 24 atoms, and those with Pr, Nd or a noble gas. Eleven electron barriers with those metals, seven of them Cr's, were then 0.77 eV off, or 0.43 without Cr on BN, which was 2.2 eV too low. Three more were stopped unfinished.", "properties": {"electron barrier": {"bar": "missed, with an error in a change of substrate of 0.63 eV, against a bar of 0.40 and 1.31 for predicting no change", "least_change_taken_as_resolved": "0.65 eV"}, "hole barrier": {"bar": "missed, with an error in a change of substrate of 0.80 eV, against a bar of 0.40 and 1.71 for predicting no change", "least_change_taken_as_resolved": "0.8 eV"}}, "failed": {"a barrier's change between two metals on one substrate": "an error of 0.44 eV, against a bar of 0.40 and 0.38 for predicting no change", "work of separation": "an error in a change of 1.04 J/m², against a bar of 0.45 and 0.54 for predicting no change"}}, "known_limit": "Against measurements of liquid metals on crystals with a gap, this method's works of separation did worse than predicting no change. They are those of ideal, clean faces, and can be many times the measured ones, above all on diamond, SiC and nitrides.", "warnings": ["Nothing tests how far the two crystals would react in time, or whether this interface could be grown. Other faces, endings or oxygen contents can give very different values."], "caution": "Some of these results are doubtful; see the notes after them.", "substrate": {"formula": "MoO3", "space_group": "Pnma", "lattice_lengths_A": [13.616, 3.687, 3.901], "face": "(100)", "cells_in_the_ending": 1, "outer_planes_before_relaxing": "O, MoO at 1.8 Å, O at 2.2 Å", "on_the_relaxed_bare_face": "each element's outermost atom lies at a depth of 0.0 Å for O and 1.7 Å for Mo", "hse06_gap_eV": 3.2, "r2scan_rvv10_gap_without_spin_orbit_coupling_eV": 2.25, "spin_orbit_coupling_included": true, "bare_ionisation_energy_eV": 9.52, "bare_electron_affinity_eV": 6.32}, "film": {"formula": "Ti2AlC", "space_group": "P6_3/mmc", "lattice_lengths_A": [3.052, 3.052, 13.682], "face": "(0001)", "cells_in_the_ending": 1, "outer_planes_before_relaxing": "Ti, C at 1.1 Å, Ti at 2.3 Å", "on_the_relaxed_bare_face": "each element's outermost atom lies at a depth of 0.0 Å for Ti, 1.1 Å for C and 4.6 Å for Al", "note": "The lattice lengths are the unstrained crystal's, and the bare levels the strained film's.", "bare_work_function_eV": 4.81}, "fit": "9 cells of Ti₂AlC(0001) on 5 of MoO₃(100), with [1-100] along [011], in 71.9 Å² and 192 atoms; the film is strained by +3.0% and −3.8% in the plane and +0.4% along its normal", "values": {"electron_barrier_eV": 0.19, "hole_barrier_eV": 3.02, "work_of_separation_J_per_m2": 4.98, "shortest_distance_across_A": 1.95, "interface_dipole_eV": -1.69}, "standard_errors": {"electron_barrier_eV": 0.2, "hole_barrier_eV": 0.2, "interface_dipole_eV": 0.2}, "definitions": {"electron_barrier_eV": "The substrate's conduction edge less the Fermi level.", "hole_barrier_eV": "The Fermi level less the substrate's valence edge.", "work_of_separation_J_per_m2": "The energy to part the interface into two relaxed slabs, with the film still strained.", "shortest_distance_across_A": "The shortest distance between an atom of the substrate and one of the film.", "interface_dipole_eV": "How far joining raises the film's levels against the substrate's, from where a common vacuum level puts them.", "standard_errors": "Rough allowances for tied endings, a field in a slab, charge in r²SCAN's bands or a semimetal's gap on the k-mesh. They aren't statistical, and leave out the method's own error."}, "search": ["the learned potential PET-MAD, with D3's dispersion, relaxed 32 placings of 2 pairs of endings, and has a work of separation of 5.16 J/m² for this one", "MoO₃ ends, before relaxing and in one cell of its face, in O, MoO at 1.8 Å, O at 2.2 Å", "Ti₂AlC ends, before relaxing and in one cell of its face, in Ti, C at 1.1 Å, Ti at 2.3 Å"], "other_endings": [], "bonding": "shortest distance across 1.95 Å (Ti–O, the film's atom first); contacts within 1.17 times their covalent radii and 0.7 Å of both atoms' shortest: Ti–O 27.8 per nm² at 1.95–2.25 Å", "structure": {"cell_A": [[3.687, 3.901, 0.0], [-11.061, 7.803, 0.0], [0.0, 0.0, 46.08]], "symbols": "O Mo O O O O Mo O O Mo O O O O Mo O O Mo O O O O Mo O O Mo O O O O Mo O O Mo O O O O Mo O O Mo O O O O Mo O O Mo O O O O Mo O O Mo O O O O Mo O O Mo O O O O Mo O O Mo O O O O Mo O O Mo O O O O Mo O O Mo O O O O Mo O O Mo O O O O Mo O O Mo O O O O Mo O O Mo O O O O Mo O Al Ti C Ti Al Ti C Ti Al Ti C Ti Al Ti C Ti Al Ti C Ti Al Ti C Ti Al Ti C Ti Al Ti C Ti Al Ti C Ti Al Ti C Ti Al Ti C Ti Al Ti C Ti Al Ti C Ti Al Ti C Ti Al Ti C Ti Al Ti C Ti Al Ti C Ti Al Ti C Ti", "substrate_atoms": 120, "positions_from_the_learned_potential_A": [[-6.45, 7.92, 6.83], [-6.45, 8.09, 8.49], [-6.46, 9.82, 8.7], [-4.61, 7.79, 9.03], [-10.14, 7.8, 10.86], [-4.61, 9.68, 11.16], [-8.3, 7.51, 11.39], [-8.3, 7.67, 13.06], [-6.45, 9.62, 13.65], [-6.45, 9.45, 15.32], [-10.14, 7.72, 15.54], [-4.61, 9.75, 15.85], [-6.45, 9.75, 17.67], [-4.61, 7.89, 17.98], [-8.3, 6.15, 18.2], [-8.3, 5.99, 19.86], [-6.45, 7.94, 20.46], [-6.49, 8.06, 22.11], [-6.56, 9.83, 22.33], [-4.72, 7.98, 22.85], [-10.12, 7.74, 24.51], [-4.88, 9.69, 25.97], [-8.23, 7.66, 25.01], [-8.97, 8.45, 26.75], [-2.77, 4.01, 6.83], [-2.77, 4.18, 8.49], [-2.77, 5.92, 8.7], [-0.93, 3.89, 9.03], [-2.77, 7.8, 10.86], [-0.93, 5.78, 11.16], [-4.61, 3.61, 11.39], [-4.61, 3.77, 13.06], [-2.77, 5.72, 13.65], [-2.77, 5.55, 15.32], [-2.77, 7.72, 15.54], [-0.92, 5.85, 15.85], [-2.77, 5.85, 17.67], [-0.92, 3.98, 17.98], [-0.92, 6.15, 18.2], [-0.92, 5.99, 19.86], [-2.77, 4.04, 20.46], [-2.73, 4.19, 22.11], [-2.78, 5.98, 22.37], [-0.86, 4.0, 22.83], [-2.9, 8.01, 24.58], [-0.97, 6.08, 24.69], [-4.69, 4.07, 24.68], [-4.81, 4.16, 26.72], [-2.77, 7.92, 6.83], [-2.77, 8.09, 8.49], [-6.46, 5.92, 8.7], [-4.61, 3.89, 9.03], [-6.46, 7.8, 10.86], [-4.61, 5.78, 11.16], [-4.61, 7.51, 11.39], [-4.61, 7.67, 13.06], [-6.45, 5.72, 13.65], [-6.45, 5.55, 15.32], [-6.45, 7.72, 15.54], [-4.61, 5.85, 15.85], [-6.45, 5.85, 17.67], [-4.61, 3.98, 17.98], [-4.61, 6.15, 18.2], [-4.61, 5.99, 19.86], [-2.77, 7.94, 20.46], [-2.81, 8.06, 22.11], [-6.44, 5.94, 22.34], [-4.61, 3.98, 22.62], [-6.48, 7.47, 26.11], [-4.7, 5.95, 24.61], [-4.74, 7.74, 24.97], [-4.0, 7.17, 26.79], [-10.14, 7.92, 6.83], [-10.14, 8.09, 8.49], [0.92, 2.02, 8.7], [-8.3, 7.79, 9.03], [0.92, 3.9, 10.86], [-8.3, 9.68, 11.16], [2.76, 3.61, 11.39], [2.77, 3.77, 13.06], [0.92, 1.82, 13.65], [0.92, 1.65, 15.32], [0.92, 3.82, 15.54], [-8.3, 9.75, 15.85], [0.92, 1.95, 17.67], [-8.3, 7.89, 17.98], [-8.3, 10.05, 18.2], [-8.3, 9.89, 19.86], [-10.14, 7.94, 20.46], [-10.1, 8.06, 22.12], [1.0, 2.02, 22.39], [-8.26, 7.66, 22.83], [1.04, 4.11, 24.65], [-8.04, 9.51, 24.68], [2.81, 3.47, 24.7], [2.91, 3.76, 26.66], [0.92, 4.01, 6.83], [0.92, 4.18, 8.49], [-2.77, 2.02, 8.7], [2.76, 3.89, 9.03], [-2.77, 3.9, 10.86], [-0.93, 1.88, 11.16], [-0.92, 3.61, 11.39], [-0.92, 3.77, 13.06], [0.92, 5.72, 13.65], [0.92, 5.55, 15.32], [-2.77, 3.82, 15.54], [-0.92, 1.95, 15.85], [-2.77, 1.95, 17.67], [2.77, 3.98, 17.98], [-0.92, 2.25, 18.2], [-0.92, 2.08, 19.86], [0.92, 4.04, 20.46], [0.91, 4.22, 22.11], [-2.71, 2.09, 22.32], [2.78, 3.95, 22.7], [-2.73, 3.92, 24.6], [-0.17, 2.84, 26.65], [-0.94, 4.33, 25.08], [-1.95, 4.94, 26.77], [-4.89, 4.15, 39.25], [-3.2, 3.71, 37.01], [-3.6, 5.44, 35.85], [-4.82, 4.14, 34.7], [-3.16, 3.7, 32.44], [-4.84, 4.13, 30.2], [-3.61, 5.45, 29.08], [-3.21, 3.81, 27.9], [0.85, 5.88, 39.25], [-1.16, 1.54, 37.01], [-1.56, 3.27, 35.85], [-2.77, 1.97, 34.7], [-1.11, 1.53, 32.44], [0.91, 5.85, 30.18], [-1.57, 3.26, 29.1], [-1.1, 1.54, 27.85], [-2.02, 5.01, 39.25], [-0.34, 4.57, 37.01], [-0.74, 6.31, 35.85], [-1.96, 5.0, 34.7], [-0.29, 4.57, 32.44], [-1.95, 5.02, 30.22], [-0.73, 6.3, 29.06], [-0.39, 4.46, 27.91], [2.9, 3.71, 39.25], [-10.17, 7.18, 37.01], [0.49, 1.1, 35.85], [2.96, 3.7, 34.7], [-10.13, 7.17, 32.44], [2.96, 3.67, 30.18], [0.48, 1.1, 29.05], [-10.16, 7.25, 27.84], [0.03, 2.84, 39.25], [1.71, 2.41, 37.01], [1.31, 4.14, 35.85], [0.09, 2.84, 34.7], [1.75, 2.4, 32.44], [0.11, 2.82, 30.21], [1.31, 4.12, 29.05], [1.7, 2.43, 27.78], [-6.11, 9.35, 39.25], [-4.43, 8.91, 37.01], [-8.52, 6.74, 35.85], [-6.05, 9.34, 34.7], [-4.39, 8.9, 32.44], [-6.05, 9.36, 30.15], [-8.51, 6.74, 29.01], [-4.45, 8.87, 27.78], [-8.98, 8.48, 39.25], [-7.3, 8.04, 37.01], [-7.7, 9.77, 35.85], [-8.92, 8.47, 34.7], [-7.26, 8.04, 32.44], [-8.91, 8.47, 30.18], [-7.71, 9.77, 29.01], [-7.34, 8.03, 27.85], [-4.07, 7.18, 39.25], [-2.39, 6.74, 37.01], [-6.47, 4.57, 35.85], [-4.0, 7.17, 34.7], [-2.34, 6.74, 32.44], [-4.0, 7.19, 30.19], [-6.48, 4.59, 29.02], [-2.32, 6.75, 27.82], [-6.93, 6.31, 39.25], [-5.25, 5.88, 37.01], [-5.65, 7.61, 35.85], [-6.87, 6.31, 34.7], [-5.21, 5.87, 32.44], [-6.86, 6.31, 30.15], [-5.64, 7.62, 29.04], [-5.19, 5.9, 27.84]], "relaxed_positions_A": [[-6.45, 7.92, 6.83], [-6.45, 8.09, 8.49], [-6.46, 9.82, 8.7], [-4.61, 7.79, 9.03], [-10.14, 7.8, 10.86], [-4.61, 9.68, 11.16], [-8.3, 7.51, 11.39], [-8.3, 7.67, 13.06], [-6.45, 9.62, 13.65], [-6.45, 9.45, 15.32], [-10.14, 7.72, 15.54], [-4.61, 9.75, 15.85], [-6.45, 9.75, 17.67], [-4.61, 7.89, 17.98], [-8.3, 6.15, 18.2], [-8.3, 5.99, 19.86], [-6.45, 7.94, 20.46], [-6.46, 7.85, 22.12], [-6.5, 9.9, 22.33], [-4.69, 8.06, 22.87], [-10.09, 7.89, 24.55], [-4.73, 9.82, 25.96], [-8.18, 7.89, 24.97], [-8.96, 8.58, 26.78], [-2.77, 4.01, 6.83], [-2.77, 4.18, 8.49], [-2.77, 5.92, 8.7], [-0.93, 3.89, 9.03], [-2.77, 7.8, 10.86], [-0.93, 5.78, 11.16], [-4.61, 3.61, 11.39], [-4.61, 3.77, 13.06], [-2.77, 5.72, 13.65], [-2.77, 5.55, 15.32], [-2.77, 7.72, 15.54], [-0.92, 5.85, 15.85], [-2.77, 5.85, 17.67], [-0.92, 3.98, 17.98], [-0.92, 6.15, 18.2], [-0.92, 5.99, 19.86], [-2.77, 4.04, 20.46], [-2.74, 3.98, 22.12], [-2.78, 6.02, 22.37], [-0.89, 4.04, 22.91], [-2.9, 8.14, 24.56], [-1.03, 6.2, 24.69], [-4.7, 4.24, 24.72], [-4.82, 4.31, 26.74], [-2.77, 7.92, 6.83], [-2.77, 8.09, 8.49], [-6.46, 5.92, 8.7], [-4.61, 3.89, 9.03], [-6.46, 7.8, 10.86], [-4.61, 5.78, 11.16], [-4.61, 7.51, 11.39], [-4.61, 7.67, 13.06], [-6.45, 5.72, 13.65], [-6.45, 5.55, 15.32], [-6.45, 7.72, 15.54], [-4.61, 5.85, 15.85], [-6.45, 5.85, 17.67], [-4.61, 3.98, 17.98], [-4.61, 6.15, 18.2], [-4.61, 5.99, 19.86], [-2.77, 7.94, 20.46], [-2.81, 7.88, 22.12], [-6.41, 6.0, 22.33], [-4.62, 4.08, 22.69], [-6.48, 7.77, 26.12], [-4.73, 6.12, 24.66], [-4.77, 7.91, 24.95], [-4.01, 7.32, 26.79], [-10.14, 7.92, 6.83], [-10.14, 8.09, 8.49], [0.92, 2.02, 8.7], [-8.3, 7.79, 9.03], [0.92, 3.9, 10.86], [-8.3, 9.68, 11.16], [2.76, 3.61, 11.39], [2.77, 3.77, 13.06], [0.92, 1.82, 13.65], [0.92, 1.65, 15.32], [0.92, 3.82, 15.54], [-8.3, 9.75, 15.85], [0.92, 1.95, 17.67], [-8.3, 7.89, 17.98], [-8.3, 10.05, 18.2], [-8.3, 9.89, 19.86], [-10.14, 7.94, 20.46], [-10.09, 7.85, 22.12], [0.99, 2.11, 22.38], [-8.24, 7.78, 22.9], [1.05, 4.26, 24.77], [-8.06, 9.72, 24.7], [2.81, 3.7, 24.75], [2.91, 3.89, 26.73], [0.92, 4.01, 6.83], [0.92, 4.18, 8.49], [-2.77, 2.02, 8.7], [2.76, 3.89, 9.03], [-2.77, 3.9, 10.86], [-0.93, 1.88, 11.16], [-0.92, 3.61, 11.39], [-0.92, 3.77, 13.06], [0.92, 5.72, 13.65], [0.92, 5.55, 15.32], [-2.77, 3.82, 15.54], [-0.92, 1.95, 15.85], [-2.77, 1.95, 17.67], [2.77, 3.98, 17.98], [-0.92, 2.25, 18.2], [-0.92, 2.08, 19.86], [0.92, 4.04, 20.46], [0.92, 3.97, 22.12], [-2.74, 2.12, 22.36], [2.78, 4.05, 22.74], [-2.78, 4.04, 24.72], [-0.19, 2.94, 26.69], [-0.96, 4.5, 25.01], [-1.91, 5.09, 26.8], [-4.84, 4.27, 39.28], [-3.16, 3.84, 37.04], [-3.56, 5.57, 35.88], [-4.78, 4.27, 34.73], [-3.12, 3.83, 32.47], [-4.84, 4.27, 30.22], [-3.6, 5.59, 29.08], [-3.2, 3.96, 27.91], [0.89, 6.01, 39.28], [-1.11, 1.67, 37.04], [-1.51, 3.4, 35.88], [-2.73, 2.1, 34.73], [-1.07, 1.66, 32.47], [0.91, 5.99, 30.19], [-1.56, 3.41, 29.13], [-1.1, 1.68, 27.89], [-1.98, 5.14, 39.28], [-0.3, 4.7, 37.04], [-0.7, 6.44, 35.88], [-1.91, 5.13, 34.73], [-0.25, 4.7, 32.47], [-1.95, 5.16, 30.26], [-0.72, 6.45, 29.07], [-0.4, 4.58, 27.92], [2.94, 3.84, 39.28], [-10.13, 7.3, 37.04], [0.53, 1.23, 35.88], [3.0, 3.83, 34.73], [-10.08, 7.3, 32.47], [2.96, 3.81, 30.23], [0.48, 1.24, 29.08], [-10.16, 7.41, 27.88], [0.07, 2.97, 39.28], [1.75, 2.54, 37.04], [1.35, 4.27, 35.88], [0.13, 2.97, 34.73], [1.8, 2.53, 32.47], [0.11, 2.96, 30.25], [1.32, 4.25, 29.07], [1.71, 2.56, 27.83], [-6.07, 9.48, 39.28], [-4.39, 9.04, 37.04], [-8.48, 6.87, 35.88], [-6.01, 9.47, 34.73], [-4.35, 9.03, 32.47], [-6.05, 9.49, 30.16], [-8.51, 6.88, 29.03], [-4.44, 8.99, 27.81], [-8.94, 8.61, 39.28], [-7.26, 8.17, 37.04], [-7.66, 9.9, 35.88], [-8.88, 8.6, 34.73], [-7.22, 8.17, 32.47], [-8.92, 8.61, 30.24], [-7.71, 9.91, 29.02], [-7.35, 8.17, 27.88], [-4.03, 7.31, 39.28], [-2.34, 6.87, 37.04], [-6.43, 4.7, 35.88], [-3.96, 7.3, 34.73], [-2.3, 6.86, 32.47], [-3.99, 7.33, 30.23], [-6.47, 4.72, 29.03], [-2.32, 6.89, 27.85], [-6.89, 6.44, 39.28], [-5.21, 6.0, 37.04], [-5.61, 7.74, 35.88], [-6.83, 6.43, 34.73], [-5.17, 6.0, 32.47], [-6.86, 6.45, 30.17], [-5.63, 7.76, 29.05], [-5.16, 6.04, 27.87]], "largest_force_eV_per_A": 0.118}, "notes_on_the_results": {"warnings": ["The Fermi level has reached r²SCAN's own conduction band, whose carriers hold it back, so the barriers are less sure. The edges are read just behind the relaxed atoms.", "The joined cell has rearranged, moving an atom of O in MoO₃ by 2.3 Å, and another search could end elsewhere.", "The crystals have begun to react or mix, and the values include that. These atoms have lost at least half of their shortest bonds to their own crystal, and are bonded to the other: 1 O of MoO₃ (from Mo to Ti)."]}, "run_times": ["structure search with the learned potential PET-MAD and D3 (192 atoms): 514 s on 16 vCPUs (Intel Xeon).", "r²SCAN+rVV10 potentials and edges of a bulk crystal in our DFT code (16 atoms): 6 s on 16 vCPUs (AMD EPYC).", "HSE06 band edges of a bulk crystal in our DFT code (16 atoms): 13 s on 16 vCPUs (Intel Xeon).", "r²SCAN+rVV10 relaxation of a slab in our DFT code, 4 runs (72 to 192 atoms): 98 to 3,719 s each on 16 vCPUs (AMD EPYC, Intel Xeon).", "r²SCAN+rVV10 single point of a slab in our DFT code (192 atoms): 570 s on 60 vCPUs (Intel Xeon).", "r²SCAN+rVV10 single point of a slab in our DFT code, 2 runs (72 to 120 atoms): 66 to 134 s each on 16 vCPUs (AMD EPYC)."]}